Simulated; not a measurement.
{"formula": "La3Ag9Ga2", "space_group": "Immm", "property": "plasma frequency and Fermi velocity", "method": {"name": "r²SCAN", "program": "The DFT code and BoltzTraP2 26.3.1", "known_error": "In our tests on 28 metals, its plasma frequencies missed the measured ones by 13% in the median and were mostly too high, most of all in the magnets Fe and FeSn, at 1.7 and 2.6 times the measured."}, "notes": ["BoltzTraP2 interpolated the bands from 2349 irreducible k-points. The sums over the Fermi surface are at 300 K, without spin–orbit coupling. The plasma frequency is Drude's, unscreened. All electrons are taken to have one mean free path λ, which isn't calculated. Correlations that make electrons heavier are left out."], "values": {"plasma_frequency_eV": 3.11, "rms_fermi_velocity_1e5_m_per_s": 4.03, "resistivity_times_mean_free_path_1e-16_ohm_m2": 22.3, "lowest_plasma_frequency_eV": 2.39, "highest_plasma_frequency_eV": 3.76, "resistivity_times_mean_free_path_along_best_axis_1e-16_ohm_m2": 16.8, "resistivity_times_mean_free_path_along_worst_axis_1e-16_ohm_m2": 34.7}, "structure": {"cell": {"a": 4.692, "b": 9.941, "c": 13.073}, "sites": [["La", "2a", 0, 0, 0], ["La", "4i", 0, 0, 0.3093], ["Ag", "2d", 0.5, 0, 0.5], ["Ag", "8l", 0, 0.2777, 0.1242], ["Ag", "8l", 0, 0.3612, 0.332], ["Ga", "4h", 0, 0.2099, 0.5]], "relaxed_in": "r²SCAN", "starting_structure": "a guess, made by putting other elements into a known structure and scaling its cell"}, "ground_state": {"method": "r²SCAN", "program": "dft", "energy_above_hull_meV_per_atom": 91, "magnetic_order": "none"}, "notes_on_the_results": {"notes": ["The plasma frequency is 3.76 eV along a, 3.04 along b and 2.39 along c, with a root mean square of 3.11. On their own k-mesh, these sums have 0.50 states per eV and atom at the Fermi level.", "The resistivity times λ is 16.8 × 10⁻¹⁶ Ω m² along a, 21.6 along b and 34.7 along c, with a harmonic mean of 22.3."]}, "run_times": {"this_property": ["r²SCAN single point with band energies, 13 runs (14 atoms, 135 k-points): from 12 s (bands at 54 k-points) to 2.3 min (bands at 587 k-points) on 16 vCPUs, summing to 9.8 min.", "BoltzTraP2, band interpolation and Boltzmann transport, 5 runs (14 atoms): from 3 s (10 bands, 54 irreducible k-points) to 33 s (11 bands, 2,349 irreducible k-points) on 4 vCPUs (AMD EPYC), summing to 49 s.", "Together these used 2.7 vCPU-hours."]}}